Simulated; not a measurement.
{"series": "Ordered monolayers: R = dodecyl; bare GaN(10-10); 2.43 molecules per nm²", "what_changes": "the head", "about": "These values are gathered from the members' own records, and the series may have further members that aren't given here. A pair of members is compared in the methods that have both. The methods disagree on it if two put it in opposite orders, each by more than any stated margin, and it's otherwise too close to tell if one is within that margin. Signs are counted likewise. A percentage is null where the mean size is within the margin. Agreement between methods doesn't show that they're right.", "quantities": [{"quantity": "the energy of the equation, per molecule, in eV", "methods_and_checks": ["Plane-wave PAW DFT in VASP 6.6.1, at 0 K with no vibrations. rev-vdW-DF2 relaxed the structures, and r²SCAN+rVV10, optB88-vdW and BEEF-vdW are single points on those. These calculations missed our marks against measured monolayers, as their changes of work function are off by 69 to 87%, mostly too negative, and their energies are unchecked. A second, harder search of 55 random layers found a packing over 0.1 eV lower for 3 of them, by up to 0.3 eV (16%). It moved their changes of work function, which depend strongly on the packing, by about 0.14 eV (12%) on average, and by up to 1.6 eV."], "members": [{"member": "R–COOH → RCOO* + H*", "rev-vdW-DF2": -4.24, "r²SCAN+rVV10": -4.58, "optB88-vdW": -4.77, "BEEF-vdW": -3.85}, {"member": "R–NH₂ → RNH₂*", "note": "Protons moved as it relaxed. In each cell the molecules have given 2 to the face, where by the equation they give none. The values are of the relaxed structure.", "rev-vdW-DF2": -2.88, "r²SCAN+rVV10": -3.1, "optB88-vdW": -3.34, "BEEF-vdW": -2.46}, {"member": "R–PO(OH)₂ → RPO₃H* + H*", "note": "Protons moved as it relaxed. In each cell the molecules have given 4 to the face, where by the equation they give 2. The values are of the relaxed structure.", "rev-vdW-DF2": -5.92, "r²SCAN+rVV10": -6.34, "optB88-vdW": -6.48, "BEEF-vdW": -5.46}, {"member": "R–SH → RS* + H*", "rev-vdW-DF2": -3.57, "r²SCAN+rVV10": -3.78, "optB88-vdW": -4.02, "BEEF-vdW": -3.24}, {"member": "R–SO₃H → RSO₃* + H*", "rev-vdW-DF2": -4.61, "r²SCAN+rVV10": -4.98, "optB88-vdW": -5.15, "BEEF-vdW": -4.27}], "agreement": {"margin": 0.1, "all methods": {"on_each_member's_sign": {"agree": 5, "disagree": 0}, "on_each_pair's_order": {"agree": 10, "disagree": 0}}, "r²SCAN+rVV10 against rev-vdW-DF2": {"on_each_member's_sign": {"agree": 5, "disagree": 0}, "on_each_pair's_order": {"agree": 10, "disagree": 0}, "mean_difference": -0.312, "mean_absolute_difference_as_percent_of_the_mean_size": 7.4, "mean_absolute_difference_in_changes_between_members_as_percent_of_their_mean_size": 8.0}, "optB88-vdW against rev-vdW-DF2": {"on_each_member's_sign": {"agree": 5, "disagree": 0}, "on_each_pair's_order": {"agree": 10, "disagree": 0}, "mean_difference": -0.508, "mean_absolute_difference_as_percent_of_the_mean_size": 12.0, "mean_absolute_difference_in_changes_between_members_as_percent_of_their_mean_size": 4.2}, "BEEF-vdW against rev-vdW-DF2": {"on_each_member's_sign": {"agree": 5, "disagree": 0}, "on_each_pair's_order": {"agree": 10, "disagree": 0}, "mean_difference": 0.388, "mean_absolute_difference_as_percent_of_the_mean_size": 9.1, "mean_absolute_difference_in_changes_between_members_as_percent_of_their_mean_size": 4.8}}}, {"quantity": "the change of work function, in eV", "methods_and_checks": ["Plane-wave PAW DFT in VASP 6.6.1, at 0 K with no vibrations. rev-vdW-DF2 relaxed the structures, and r²SCAN+rVV10, optB88-vdW and BEEF-vdW are single points on those. These calculations missed our marks against measured monolayers, as their changes of work function are off by 69 to 87%, mostly too negative, and their energies are unchecked. A second, harder search of 55 random layers found a packing over 0.1 eV lower for 3 of them, by up to 0.3 eV (16%). It moved their changes of work function, which depend strongly on the packing, by about 0.14 eV (12%) on average, and by up to 1.6 eV."], "members": [{"member": "R–COOH → RCOO* + H*", "rev-vdW-DF2": -1.07, "r²SCAN+rVV10": -1.05, "optB88-vdW": -1.06, "BEEF-vdW": -0.99}, {"member": "R–NH₂ → RNH₂*", "note": "Protons moved as it relaxed. In each cell the molecules have given 2 to the face, where by the equation they give none. The values are of the relaxed structure.", "rev-vdW-DF2": -0.54, "r²SCAN+rVV10": -0.49, "optB88-vdW": -0.53, "BEEF-vdW": -0.45}, {"member": "R–PO(OH)₂ → RPO₃H* + H*", "note": "Protons moved as it relaxed. In each cell the molecules have given 4 to the face, where by the equation they give 2. The values are of the relaxed structure.", "rev-vdW-DF2": 0.6, "r²SCAN+rVV10": 0.71, "optB88-vdW": 0.62, "BEEF-vdW": 0.77}, {"member": "R–SH → RS* + H*", "rev-vdW-DF2": -0.36, "r²SCAN+rVV10": -0.3, "optB88-vdW": -0.36, "BEEF-vdW": -0.27}, {"member": "R–SO₃H → RSO₃* + H*", "rev-vdW-DF2": -0.48, "r²SCAN+rVV10": -0.42, "optB88-vdW": -0.47, "BEEF-vdW": -0.39}], "agreement": {"margin": 0.3, "all methods": {"on_each_member's_sign": {"agree": 4, "disagree": 0, "too_close_to_tell": 1}, "on_each_pair's_order": {"agree": 7, "disagree": 0, "too_close_to_tell": 3}}, "r²SCAN+rVV10 against rev-vdW-DF2": {"on_each_member's_sign": {"agree": 4, "disagree": 0, "too_close_to_tell": 1}, "on_each_pair's_order": {"agree": 7, "disagree": 0, "too_close_to_tell": 3}, "mean_difference": 0.06, "mean_absolute_difference_as_percent_of_the_mean_size": 9.8, "mean_absolute_difference_in_changes_between_members_as_percent_of_their_mean_size": 5.4}, "optB88-vdW against rev-vdW-DF2": {"on_each_member's_sign": {"agree": 5, "disagree": 0}, "on_each_pair's_order": {"agree": 7, "disagree": 0, "too_close_to_tell": 3}, "mean_difference": 0.01, "mean_absolute_difference_as_percent_of_the_mean_size": 1.6, "mean_absolute_difference_in_changes_between_members_as_percent_of_their_mean_size": 1.1}, "BEEF-vdW against rev-vdW-DF2": {"on_each_member's_sign": {"agree": 4, "disagree": 0, "too_close_to_tell": 1}, "on_each_pair's_order": {"agree": 7, "disagree": 0, "too_close_to_tell": 3}, "mean_difference": 0.104, "mean_absolute_difference_as_percent_of_the_mean_size": 17.0, "mean_absolute_difference_in_changes_between_members_as_percent_of_their_mean_size": 5.1}}}]}